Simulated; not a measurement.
{"series": "Adsorption of the methylsilanes on hydroxylated monoclinic HfO₂(001), with 7.6 bridging OH per nm²", "what_changes": "the number of methyl groups", "about": "These values are gathered from the members' own records, and the series may have further members that aren't given here. A pair of members is compared in the methods that have both. The methods disagree on it if two put it in opposite orders, each by more than any stated margin, and it's otherwise too close to tell if one is within that margin. Signs are counted likewise. A percentage is null where the mean size is within the margin. Agreement between methods doesn't show that they're right.", "quantities": [{"quantity": "adsorption energy, in eV", "methods_and_checks": ["Plane-wave PAW DFT, with one adsorbate in a periodic slab's cell. A learned potential proposed the poses, r²SCAN+rVV10 relaxed the best, and the other functionals took its lowest structure, which they relaxed again on metals and left as it was elsewhere, so another form may be lower in them. Each value is for the lowest structure found in which the adsorbate stays whole, counted from the clean slab and the free adsorbate, and is negative for binding. A member that reacted in every start, or in effect in its lowest structure, is missing. Reactions weren't searched for and no barrier was calculated, so a member with no remark on a lower product may be only metastable too. Members can also differ in their cell, as each one's coverage shows, and unlike surfaces in their slab's thickness and in how fully they're ended."], "members": [{"member": "SiH4", "note": "0.9 per nm²; no bond to the surface; its class is unchecked against measurements", "r²SCAN+rVV10": -0.34, "rev-vdW-DF2": -0.27, "RPBE-D3": -0.32, "HSE06-D3": -0.4, "ωB97M-V": -0.37}, {"member": "SiHMe3", "note": "0.9 per nm²; H bonded to the surface's Hf at 2.26 Å; its class is unchecked against measurements", "r²SCAN+rVV10": -0.7, "rev-vdW-DF2": -0.57, "RPBE-D3": -0.65, "HSE06-D3": -0.8, "ωB97M-V": -0.73}, {"member": "SiMe4", "note": "0.9 per nm²; no bond to the surface; its class is unchecked against measurements", "r²SCAN+rVV10": -0.53, "rev-vdW-DF2": -0.43, "RPBE-D3": -0.57, "HSE06-D3": -0.64, "ωB97M-V": -0.57}], "agreement": {"margin": 0.05, "all methods": {"on_each_member's_sign": {"agree": 3, "disagree": 0}, "on_each_pair's_order": {"agree": 3, "disagree": 0}}, "rev-vdW-DF2 against r²SCAN+rVV10": {"on_each_member's_sign": {"agree": 3, "disagree": 0}, "on_each_pair's_order": {"agree": 3, "disagree": 0}, "mean_difference": 0.1, "mean_absolute_difference_as_percent_of_the_mean_size": 19.1, "mean_absolute_difference_in_changes_between_members_as_percent_of_their_mean_size": 16.7}, "RPBE-D3 against r²SCAN+rVV10": {"on_each_member's_sign": {"agree": 3, "disagree": 0}, "on_each_pair's_order": {"agree": 3, "disagree": 0}, "mean_difference": 0.01, "mean_absolute_difference_as_percent_of_the_mean_size": 7.0, "mean_absolute_difference_in_changes_between_members_as_percent_of_their_mean_size": 25.0}, "HSE06-D3 against r²SCAN+rVV10": {"on_each_member's_sign": {"agree": 3, "disagree": 0}, "on_each_pair's_order": {"agree": 3, "disagree": 0}, "mean_difference": -0.09, "mean_absolute_difference_as_percent_of_the_mean_size": 17.2, "mean_absolute_difference_in_changes_between_members_as_percent_of_their_mean_size": 13.9}, "ωB97M-V against r²SCAN+rVV10": {"on_each_member's_sign": {"agree": 3, "disagree": 0}, "on_each_pair's_order": {"agree": 3, "disagree": 0}, "mean_difference": -0.0333, "mean_absolute_difference_as_percent_of_the_mean_size": 6.4, "mean_absolute_difference_in_changes_between_members_as_percent_of_their_mean_size": 2.8}}}]}